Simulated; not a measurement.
{"formula": "SrCmI4", "space_group": "C2/c", "property": "magnetic ground state among collinear orders", "method": {"name": "r²SCAN+rVV10", "program": "dft", "known_error": "On compounds of Ce, Yb and the actinides in our tests, it told rightly whether a magnet has a net moment or is an antiferromagnet in 29 of 41, and gave moments to 30 of 43 that have no magnetic order."}, "notes": ["The moments are spins alone, and a site's is that within a sphere whose radius is about 0.4 of its atom's shortest bond.", "The values with spin–orbit coupling rest on a further run, with no atom moved and the spins started along c. All the others leave it out.", "Nearly all the compounds of Cm from which the hull is built are copies of like elements' compounds, so a missing competing phase is likelier than usual.", "The ground state's band edges weren't searched for again with spin–orbit coupling, so its gap with that may be too wide. The ground state's two gaps alone don't show whether spin–orbit coupling has inverted the bands.", "With spin–orbit coupling a gap in r²SCAN+rVV10 is usually too narrow, unless the bands are inverted, so it needn't be nearer the real one than the gap without."], "caution": "Some of these results are doubtful; see the notes after them.", "structure": {"cell": {"a": 10.074, "b": 14.806, "c": 7.148, "beta": 123.13}, "sites": [["Sr", "4e", 0, 0.1364, 0.25], ["Cm", "4e", 0, 0.4991, 0.25], ["I", "8f", 0.122, 0.3232, 0.5934], ["I", "8f", 0.1987, 0.0629, 0.7713]], "relaxed_in": "r²SCAN+rVV10", "starting_structure": "a guess, made by putting other elements into another crystal's structure, with its cell estimated from like compounds, by learned potentials and a fit to DFT's volumes"}, "values": {"magnetic_order": "antiferromagnetic", "kind_of_order_is_decided_in_this_method": true, "net_moment_μB_per_formula_unit": 0.0, "site_moments_μB": {"Cm": [6.83, -6.83]}, "with_spin_orbit": {"sizes_of_spin_moments_μB": {"Cm": 6.73}}, "without_it_on_the_same_k_points": {"sizes_of_spin_moments_μB": {"Cm": 6.83}}, "list_of_orders": [{"order": "the ground state's order (spins opposed in all of the Cm–Cm pairs at 3.58 Å and half at 8.53 Å)", "energy_meV_per_magnetic_atom": -131}, {"order": "spins opposed in all of the Cm–Cm pairs at 3.58 Å and all at 8.53 Å", "energy_meV_per_magnetic_atom": -130}, {"order": "spins opposed in all of the Cm–Cm pairs at 3.58 Å and none at 8.53 Å", "energy_meV_per_magnetic_atom": -130}, {"order": "spins opposed in half of the Cm–Cm pairs at 3.58 Å and all at 8.53 Å", "energy_meV_per_magnetic_atom": -27}, {"order": "parallel spins", "energy_meV_per_magnetic_atom": 0}]}, "ground_state": {"method": "r²SCAN+rVV10", "program": "dft", "energy_above_hull_meV_per_atom": 37}, "notes_on_the_results": {"notes": ["By their coarse meshes of k-points, the list's energies can be several meV off.", "Spins are opposed in all of the Cm–Cm pairs at 3.57 Å. The spins form alternating (1 1 −2) layers, 3.4 Å apart.", "This is the lowest state found from nine collinear starts. The list's distances and energies, per Cm, are from rougher runs with fewer k-points, on the structure relaxed from parallel spins. With the two compared states relaxed and with the full k-points, this state lies 126 meV per Cm below parallel spins. The list leaves out further states, from −27 up. In the list, the state at 0 is a metal.", "At its size, the gap in r²SCAN+rVV10 is typically 20 to 40% too narrow, by our tests, and can be under half the real one."]}}